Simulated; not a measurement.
{"material": "P6₃/mmc Cr₂AlC(0001) on Fm-3m HfO₂(111)", "family": "metals on semiconductors and insulators", "design": {"substrate": "HfO2 Fm-3m", "film": "Cr2AlC", "fit": 1}, "method": "One abrupt interface between two stoichiometric slabs in vacuum, at 0 K, with the film strained to the substrate. Indices are on the axes of each space group's standard setting. Each crystal was relaxed beforehand in r²SCAN+rVV10 in VASP. The learned potential PET-MAD ranked its faces and endings, and with D3 chose the arrangement, and but for magnetic metals and some other magnets set the film's thinning and inner displacements and each slab's far face, which DFT holds as they are. r²SCAN+rVV10 in our DFT code (PAW, 480 eV, dipole correction) relaxed up to 6 Å on each side of the interface, and the same atoms of each slab alone, for up to three pairs of endings. The values are those of the pair with the highest work of separation less the cost of its two cuts, which is the potential's less what the bare slabs gain in DFT. Band edges are those of the unstrained bulk crystals in HSE06, plus any spin–orbit shift from r²SCAN in VASP, lined up by the atoms' potentials in each slab's middle, and followed to the interface along any field there.", "check_against_measurements": {"summary": "The barriers were compared with published measurements on 249 pairs, whatever face was measured and with a pair's two barriers related by its measured gap, and were 0.45 eV off for electrons and 0.53 for holes (root mean square), with the largest misses on wide gaps. Their differences between two substrates under one metal beat predicting none, though for electrons only narrowly without the gaps of over 5 eV, but those between two metals on one substrate didn't: they were 0.44 eV off against 0.38, though 70% of those measured at 0.2 eV or more had the right sign. The works were compared with those of 62 pairs, mostly from liquid drops on ceramics or glass and then raised by 28% (the median by which the solid metals' calculated surface energies exceed their liquids' measured surface tensions), and were 0.76 J/m² too high on average, most of all on nitrides, SiC and diamond, and their differences were worse than predicting none (1.04 against 0.54 J/m²). The dipole is unchecked. Where two metals' barriers were calculated to differ by 0.65 eV or more, the measured difference was typically a third of that, so a ranking of metals is the calculation's, and may not hold in real contacts. The 25 electron barriers that were calculated at 0.6 eV or less, with 1.5 eV or more for holes, were 0.5 eV too low on average. About a fifth of the library was added after this comparison: most of its magnets, ordered alloys and semimetals, every crystal of over 24 atoms, and those with Pr, Nd or a noble gas. Eleven electron barriers with those metals, seven of them Cr's, were then 0.77 eV off, or 0.43 without Cr on BN, which was 2.2 eV too low. Three more were stopped unfinished.", "properties": {"electron barrier": {"bar": "missed, with an error in a change of substrate of 0.63 eV, against a bar of 0.40 and 1.31 for predicting no change", "least_change_taken_as_resolved": "0.65 eV"}, "hole barrier": {"bar": "missed, with an error in a change of substrate of 0.80 eV, against a bar of 0.40 and 1.71 for predicting no change", "least_change_taken_as_resolved": "0.8 eV"}}, "failed": {"a barrier's change between two metals on one substrate": "an error of 0.44 eV, against a bar of 0.40 and 0.38 for predicting no change", "work of separation": "an error in a change of 1.04 J/m², against a bar of 0.45 and 0.54 for predicting no change"}}, "known_limit": "Against measurements of liquid metals on crystals with a gap, this method's works of separation did worse than predicting no change. They are those of ideal, clean faces, and can be many times the measured ones, above all on diamond, SiC and nitrides. Our DFT code often warns that a k-mesh, which is shifted off Γ, lacks the crystal's symmetry. For 107 bulk crystals with that warning, the HSE06 gaps were within 0.1 eV of VASP's. Its effect on the slabs is untested.", "warnings": ["Cr₂AlC is taken to have no magnetic order, and so has no spin here, whether or not r²SCAN would give it a moment.", "Nothing tests how far the two crystals would react in time, or whether this interface could be grown. Other faces, endings or oxygen contents can give very different values."], "substrate": {"formula": "HfO2", "space_group": "Fm-3m", "lattice_lengths_A": [5.038, 5.038, 5.038], "face": "(111)", "cells_in_the_ending": 1, "outer_planes_before_relaxing": "O, Hf at 0.7 Å, O at 1.5 Å, O at 2.9 Å", "on_the_relaxed_bare_face": "each element's outermost atom lies at a depth of 0.0 Å for O and 0.8 Å for Hf", "hse06_gap_eV": 5.43, "r2scan_rvv10_gap_without_spin_orbit_coupling_eV": 4.29, "spin_orbit_coupling_included": true, "bare_ionisation_energy_eV": 7.86, "bare_electron_affinity_eV": 2.43}, "film": {"formula": "Cr2AlC", "space_group": "P6_3/mmc", "lattice_lengths_A": [2.824, 2.824, 12.603], "face": "(0001)", "cells_in_the_ending": 1, "outer_planes_before_relaxing": "Cr, C at 1.1 Å, Cr at 2.1 Å", "on_the_relaxed_bare_face": "each element's outermost atom lies at a depth of 0.0 Å for Cr, 1.1 Å for C and 4.3 Å for Al", "note": "The lattice lengths are the unstrained crystal's, and the bare levels the strained film's.", "bare_work_function_eV": 4.87}, "fit": "7 cells of Cr₂AlC(0001) on 4 of HfO₂(111), with [41-50] along [10-1], in 44.0 Å² and 140 atoms; the film is strained by −4.7% and −4.7% in the plane and +2.2% along its normal", "values": {"electron_barrier_eV": 1.64, "hole_barrier_eV": 3.79, "work_of_separation_J_per_m2": 2.11, "shortest_distance_across_A": 2.0, "interface_dipole_eV": 0.81}, "standard_errors": {}, "definitions": {"electron_barrier_eV": "The substrate's conduction edge less the Fermi level.", "hole_barrier_eV": "The Fermi level less the substrate's valence edge.", "work_of_separation_J_per_m2": "The energy to part the interface into two relaxed slabs, with the film still strained.", "shortest_distance_across_A": "The shortest distance between an atom of the substrate and one of the film.", "interface_dipole_eV": "How far joining raises the film's levels against the substrate's, from where a common vacuum level puts them."}, "search": ["the learned potential PET-MAD, with D3's dispersion, relaxed 32 placings of 2 pairs of endings, and has a work of separation of 2.05 J/m² for this one", "HfO₂ ends, before relaxing and in one cell of its face, in O, Hf at 0.7 Å, O at 1.5 Å, O at 2.9 Å", "Cr₂AlC ends, before relaxing and in one cell of its face, in Cr, C at 1.1 Å, Cr at 2.1 Å"], "other_endings": ["in the same DFT with Cr₂AlC ending in Al, Cr at 2.1 Å, which ranks 0.99 J/m² behind: electron barrier 1.98 eV, hole barrier 3.45 eV, dipole −0.02 eV and work of separation 1.08 J/m², with a bare work function of 4.40 eV for Cr₂AlC and Al–O nearest across (its joined cell's furthest atom, of O, moved 0.53 Å)"], "bonding": "shortest distance across 2.00 Å (Cr–O, the film's atom first); contacts within 1.17 times their covalent radii and 0.7 Å of both atoms' shortest: Cr–O 18.2 per nm² at 2.00–2.21 Å, Cr–Hf 4.5 per nm² at 2.76–2.90 Å", "structure": {"cell_A": [[7.125, 0.0, 0.0], [-3.562, 6.17, 0.0], [0.0, 0.0, 44.8]], "symbols": "O Hf O O Hf O O Hf O O Hf O O Hf O O Hf O O Hf O O Hf O O Hf O O Hf O O Hf O O Hf O O Hf O O Hf O O Hf O O Hf O O Hf O O Hf O O Hf O O Hf O O Hf O O Hf O O Hf O O Hf O O Hf O O Hf O O Hf O O Hf O Al Cr C Cr Al Cr C Cr Al Cr C Cr Al Cr C Cr Al Cr C Cr Al Cr C Cr Al Cr C Cr Al Cr C Cr Al Cr C Cr Al Cr C Cr Al Cr C Cr Al Cr C Cr Al Cr C Cr Al Cr C Cr", "substrate_atoms": 84, "positions_from_the_learned_potential_A": [[0.0, 2.06, 6.51], [3.56, 6.16, 7.31], [1.78, 1.03, 8.05], [3.56, 6.17, 9.45], [1.78, 1.03, 10.19], [-0.0, 2.06, 10.92], [1.78, 1.03, 12.38], [0.0, 2.06, 13.11], [-0.0, 0.0, 13.84], [0.0, 2.06, 15.29], [-0.0, 0.0, 16.02], [1.78, 1.03, 16.75], [-0.0, 0.0, 18.2], [1.78, 1.03, 18.93], [0.0, 2.06, 19.66], [1.7, 1.03, 21.18], [-0.01, 2.06, 21.82], [3.53, 6.03, 22.73], [0.02, 2.1, 23.97], [3.51, 6.17, 24.82], [1.69, 1.08, 25.7], [-1.78, 5.14, 6.51], [5.34, 3.08, 7.31], [0.0, 4.11, 8.05], [5.34, 3.08, 9.45], [-0.01, 4.11, 10.19], [-1.78, 5.14, 10.92], [-0.0, 4.11, 12.38], [-1.78, 5.14, 13.11], [-1.78, 3.09, 13.84], [-1.78, 5.14, 15.29], [-1.78, 3.09, 16.02], [-0.0, 4.11, 16.75], [-1.78, 3.09, 18.2], [-0.0, 4.11, 18.93], [-1.78, 5.14, 19.66], [-0.01, 4.07, 21.19], [-1.79, 5.14, 21.81], [5.24, 3.09, 22.59], [-1.58, 5.11, 24.1], [5.31, 3.1, 24.68], [-0.22, 3.56, 26.05], [3.56, 2.06, 6.51], [-0.0, 6.16, 7.31], [5.34, 1.03, 8.05], [0.0, 6.17, 9.45], [5.34, 1.03, 10.19], [3.56, 2.06, 10.92], [5.34, 1.03, 12.38], [3.56, 2.06, 13.11], [3.56, 0.0, 13.84], [3.56, 2.06, 15.29], [3.56, 0.0, 16.02], [5.34, 1.03, 16.75], [3.56, 0.0, 18.2], [5.34, 1.03, 18.93], [3.56, 2.06, 19.66], [5.42, 1.03, 21.14], [3.55, 2.06, 21.78], [3.59, 0.05, 22.5], [3.54, 1.99, 24.12], [3.54, 0.08, 24.77], [5.46, 1.07, 25.67], [1.78, 5.14, 6.51], [1.78, 3.08, 7.31], [3.56, 4.11, 8.05], [1.78, 3.08, 9.45], [3.56, 4.11, 10.19], [1.78, 5.14, 10.92], [3.56, 4.11, 12.38], [1.78, 5.14, 13.11], [1.78, 3.09, 13.84], [1.78, 5.14, 15.29], [1.78, 3.09, 16.02], [3.56, 4.11, 16.75], [1.78, 3.09, 18.2], [3.56, 4.11, 18.93], [1.78, 5.14, 19.66], [3.57, 4.15, 21.08], [1.78, 5.14, 21.8], [1.89, 3.14, 22.61], [1.56, 5.1, 24.24], [1.81, 3.06, 24.76], [3.59, 4.14, 25.3], [-1.89, 3.87, 38.29], [3.71, 4.17, 36.12], [-2.4, 5.34, 35.0], [-1.89, 3.87, 33.88], [3.7, 4.17, 31.78], [-1.95, 3.85, 29.66], [-2.4, 5.3, 28.51], [3.66, 4.16, 27.28], [2.69, 2.99, 38.29], [1.16, 3.29, 36.12], [2.18, 4.46, 35.0], [2.69, 2.99, 33.88], [1.17, 3.29, 31.77], [2.73, 3.03, 29.67], [2.19, 4.51, 28.5], [1.1, 3.33, 27.54], [4.73, 1.23, 38.29], [3.2, 1.52, 36.12], [4.22, 2.7, 35.0], [4.72, 1.23, 33.88], [3.2, 1.52, 31.76], [4.71, 1.25, 29.61], [4.19, 2.68, 28.41], [3.04, 1.46, 27.38], [0.15, 2.11, 38.29], [-1.38, 2.41, 36.12], [-0.36, 3.58, 35.0], [0.14, 2.11, 33.88], [5.72, 2.4, 31.77], [0.14, 2.09, 29.76], [-0.39, 3.57, 28.69], [-1.33, 2.38, 27.36], [2.18, 0.35, 38.29], [0.65, 0.64, 36.12], [1.67, 1.82, 35.0], [2.18, 0.35, 33.88], [0.65, 0.64, 31.78], [2.18, 0.33, 29.7], [1.67, 1.85, 28.64], [0.76, 0.63, 27.49], [0.66, 4.76, 38.29], [-0.87, 5.05, 36.12], [3.71, 0.05, 35.0], [0.65, 4.76, 33.88], [-0.88, 5.04, 31.76], [0.67, 4.78, 29.71], [3.69, 0.05, 28.53], [-0.8, 4.96, 27.43], [3.2, 5.64, 38.29], [1.67, 5.93, 36.12], [6.25, 0.94, 35.0], [3.2, 5.64, 33.88], [1.67, 5.95, 31.76], [3.2, 5.63, 29.68], [6.29, 0.94, 28.55], [1.66, 6.06, 27.36]], "relaxed_positions_A": [[0.0, 2.06, 6.51], [3.56, 6.16, 7.31], [1.78, 1.03, 8.05], [3.56, 6.17, 9.45], [1.78, 1.03, 10.19], [-0.0, 2.06, 10.92], [1.78, 1.03, 12.38], [0.0, 2.06, 13.11], [0.0, 0.0, 13.84], [0.0, 2.06, 15.29], [0.0, 0.0, 16.02], [1.78, 1.03, 16.75], [0.0, 0.0, 18.2], [1.78, 1.03, 18.93], [0.0, 2.06, 19.66], [1.67, 1.03, 21.14], [-0.0, 2.05, 21.84], [3.54, 6.01, 22.75], [0.02, 2.11, 23.96], [3.59, 6.19, 24.86], [1.69, 1.13, 25.72], [-1.78, 5.14, 6.51], [5.34, 3.08, 7.31], [0.0, 4.11, 8.05], [5.34, 3.08, 9.45], [-0.01, 4.11, 10.19], [-1.78, 5.14, 10.92], [0.0, 4.11, 12.38], [-1.78, 5.14, 13.11], [-1.78, 3.09, 13.84], [-1.78, 5.14, 15.29], [-1.78, 3.09, 16.02], [0.0, 4.11, 16.75], [-1.78, 3.09, 18.2], [0.0, 4.11, 18.93], [-1.78, 5.14, 19.66], [-0.01, 4.03, 21.17], [-1.78, 5.14, 21.85], [5.21, 3.1, 22.6], [-1.52, 5.13, 24.08], [5.31, 3.12, 24.71], [-0.2, 3.57, 26.02], [3.56, 2.06, 6.51], [-0.0, 6.16, 7.31], [5.34, 1.03, 8.05], [0.0, 6.17, 9.45], [5.34, 1.03, 10.19], [3.56, 2.06, 10.92], [5.34, 1.03, 12.38], [3.56, 2.06, 13.11], [3.56, 0.0, 13.84], [3.56, 2.06, 15.29], [3.56, 0.0, 16.02], [5.34, 1.03, 16.75], [3.56, 0.0, 18.2], [5.34, 1.03, 18.93], [3.56, 2.06, 19.66], [5.46, 1.04, 21.13], [3.56, 2.05, 21.82], [3.57, 0.05, 22.34], [3.54, 1.93, 24.11], [3.56, 0.07, 24.93], [5.49, 1.01, 25.65], [1.78, 5.14, 6.51], [1.78, 3.08, 7.31], [3.56, 4.11, 8.05], [1.78, 3.08, 9.45], [3.56, 4.11, 10.19], [1.78, 5.14, 10.92], [3.56, 4.11, 12.38], [1.78, 5.14, 13.11], [1.78, 3.09, 13.84], [1.78, 5.14, 15.29], [1.78, 3.09, 16.02], [3.56, 4.11, 16.75], [1.78, 3.09, 18.2], [3.56, 4.11, 18.93], [1.78, 5.14, 19.66], [3.57, 4.16, 21.04], [1.77, 5.13, 21.87], [1.92, 3.12, 22.6], [1.47, 5.08, 24.13], [1.81, 3.07, 24.77], [3.57, 4.16, 25.17], [-1.9, 3.87, 38.3], [3.7, 4.17, 36.13], [-2.41, 5.34, 35.02], [-1.9, 3.87, 33.89], [3.7, 4.18, 31.79], [-1.95, 3.85, 29.65], [-2.4, 5.3, 28.47], [3.68, 4.16, 27.24], [2.68, 2.99, 38.3], [1.15, 3.29, 36.13], [2.17, 4.46, 35.02], [2.68, 2.99, 33.89], [1.17, 3.29, 31.79], [2.72, 3.03, 29.64], [2.19, 4.5, 28.46], [1.08, 3.34, 27.53], [4.72, 1.23, 38.3], [3.19, 1.52, 36.13], [4.21, 2.7, 35.02], [4.72, 1.23, 33.89], [3.19, 1.52, 31.76], [4.72, 1.25, 29.62], [4.2, 2.69, 28.39], [3.06, 1.47, 27.42], [0.14, 2.11, 38.3], [-1.39, 2.41, 36.13], [-0.37, 3.58, 35.02], [0.13, 2.11, 33.89], [5.71, 2.41, 31.79], [0.13, 2.1, 29.75], [-0.4, 3.56, 28.66], [-1.35, 2.35, 27.31], [2.18, 0.35, 38.3], [0.64, 0.64, 36.13], [1.66, 1.82, 35.02], [2.17, 0.35, 33.89], [0.65, 0.63, 31.79], [2.17, 0.33, 29.67], [1.66, 1.86, 28.62], [0.74, 0.66, 27.49], [0.65, 4.76, 38.3], [-0.88, 5.05, 36.13], [3.7, 0.05, 35.02], [0.64, 4.76, 33.89], [-0.88, 5.04, 31.77], [0.66, 4.77, 29.67], [3.7, 0.06, 28.53], [-0.82, 4.95, 27.44], [3.19, 5.64, 38.3], [1.66, 5.93, 36.13], [6.24, 0.94, 35.02], [3.19, 5.64, 33.89], [1.67, 5.95, 31.77], [3.2, 5.63, 29.63], [6.28, 0.95, 28.54], [1.66, 6.04, 27.39]], "largest_force_eV_per_A": 0.045}, "run_times": ["structure search with the learned potential PET-MAD and D3 (140 atoms): 396 s on 16 vCPUs (AMD EPYC).", "r²SCAN+rVV10 potentials and edges of a bulk crystal in our DFT code (3 atoms): 7 s on 16 vCPUs (Intel Xeon).", "HSE06 band edges of a bulk crystal in our DFT code (3 atoms): 8 s on 16 vCPUs (Intel Xeon).", "r²SCAN+rVV10 relaxation of a slab in our DFT code, 5 runs (56 to 140 atoms): 39 to 2,106 s each on 16 vCPUs (AMD EPYC).", "r²SCAN+rVV10 single point of a slab in our DFT code, 5 runs (56 to 140 atoms): 48 to 618 s each on 16 vCPUs (AMD EPYC, Intel Xeon)."]}